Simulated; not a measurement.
{"material": "I4/mmm BaO₂(001) on I-42d MgSiAs₂(001)", "family": "junctions of semiconductors and insulators", "design": {"substrate": "MgSiAs2", "film": "BaO2", "fit": 1}, "method": "One abrupt interface between two stoichiometric slabs in vacuum, at 0 K, with the film strained to the substrate. Indices are on the axes of each space group's standard setting. Each crystal was relaxed beforehand in r²SCAN+rVV10 in VASP. The learned potential PET-MAD ranked its faces and endings, and with D3 chose the arrangement, and but for magnetic metals and some other magnets set the film's thinning and inner displacements and each slab's far face, which DFT holds as they are. r²SCAN+rVV10 in our DFT code (PAW, 480 eV, dipole correction) relaxed up to 6 Å on each side of the interface, and the same atoms of each slab alone, for up to three pairs of endings. The values are those of the pair with the highest work of separation less the cost of its two cuts, which is the potential's less what the bare slabs gain in DFT. Band edges are those of the unstrained bulk crystals in HSE06, plus any spin–orbit shift from r²SCAN in VASP, lined up by the atoms' potentials in each slab's middle, and followed to the interface along any field there.", "check_against_measurements": {"summary": "The valence offsets were compared with published measurements on 103 pairs, whatever face was measured, and the conduction offsets on 40, many of them derived from measured gaps. They were 0.91 and 0.93 eV off (root mean square). Half of the valence offsets were within 0.38 eV, but 19 missed by over 1 eV, and the worst by 3.9 eV. Sorted afterwards, those with a face that is said to be made neutral by a partly filled plane, or with a warning of a field, did no better than predicting no change, and those with a gap of over 6 eV were about 1.2 eV off. The work and the dipole are unchecked. About a fifth of the library was added after this comparison: most of its magnets, ordered alloys and semimetals, every crystal of over 24 atoms, and those with Pr, Nd or a noble gas.", "properties": {"valence offset": {"bar": "missed, with a mean error in a change of 0.92 eV, against a bar of 0.35 and 1.76 for predicting no change", "least_change_taken_as_resolved": "0.95 eV"}, "conduction offset": {"bar": "missed, with a mean error in a change of 0.70 eV, against a bar of 0.35 and 1.42 for predicting no change", "least_change_taken_as_resolved": "0.95 eV"}}}, "known_limit": "Our DFT code often warns that a k-mesh, which is shifted off Γ, lacks the crystal's symmetry. For 107 bulk crystals with that warning, the HSE06 gaps were within 0.1 eV of VASP's. Its effect on the slabs is untested.", "warnings": ["Nothing tests how far the two crystals would react in time, or whether this interface could be grown. Other faces, endings or oxygen contents can give very different values."], "caution": "Some of these results are doubtful; see the notes after them.", "substrate": {"formula": "MgSiAs2", "space_group": "I-42d", "lattice_lengths_A": [5.901, 5.901, 10.67], "face": "(001)", "cells_in_the_ending": 1, "outer_planes_before_relaxing": "As, MgSi at 1.3 Å, As₂ at 2.7 Å (the cut goes through a plane of As₂, and leaves it partly filled, with As)", "on_the_relaxed_bare_face": "each element's outermost atom lies at a depth of 0.0 Å for As, 1.3 Å for Mg and 1.6 Å for Si", "hse06_gap_eV": 1.76, "r2scan_rvv10_gap_without_spin_orbit_coupling_eV": 1.47, "spin_orbit_coupling_included": true, "bare_ionisation_energy_eV": 5.83, "bare_electron_affinity_eV": 4.07}, "film": {"formula": "BaO2", "space_group": "I4/mmm", "lattice_lengths_A": [3.79, 3.79, 6.813], "face": "(001)", "cells_in_the_ending": 1, "outer_planes_before_relaxing": "O, Ba at 0.7 Å, O at 1.5 Å", "on_the_relaxed_bare_face": "each element's outermost atom lies at a depth of 0.0 Å for O and 0.8 Å for Ba", "note": "The lattice lengths are the unstrained crystal's, and the bare levels the strained film's.", "hse06_gap_eV": 3.86, "r2scan_rvv10_gap_without_spin_orbit_coupling_eV": 2.68, "spin_orbit_coupling_included": true, "bare_ionisation_energy_eV": 5.5, "bare_electron_affinity_eV": 1.64}, "fit": "5 cells of BaO₂(001) on 2 of MgSiAs₂(001), with [2-10] along [110], in 69.6 Å² and 162 atoms; the film is strained by −1.5% and −1.5% in the plane and +1.0% along its normal", "values": {"valence_offset_eV": 0.01, "conduction_offset_eV": 2.11, "work_of_separation_J_per_m2": 0.24, "shortest_distance_across_A": 2.89, "interface_dipole_eV": -0.31, "alignment": "between types I and II, as the two valence edges are nearly level"}, "standard_errors": {}, "definitions": {"valence_offset_eV": "The film's valence edge less the substrate's.", "conduction_offset_eV": "The film's conduction edge less the substrate's.", "work_of_separation_J_per_m2": "The energy to part the interface into two relaxed slabs, with the film still strained.", "shortest_distance_across_A": "The shortest distance between an atom of the substrate and one of the film.", "interface_dipole_eV": "How far joining raises the film's levels against the substrate's, from where a common vacuum level puts them."}, "search": ["the learned potential PET-MAD, with D3's dispersion, relaxed 32 placings, and has a work of separation of 0.23 J/m² for this one", "MgSiAs₂ ends, before relaxing and in one cell of its face, in As, MgSi at 1.3 Å, As₂ at 2.7 Å (the cut goes through a plane of As₂, and leaves it partly filled, with As)", "BaO₂ ends, before relaxing and in one cell of its face, in O, Ba at 0.7 Å, O at 1.5 Å"], "other_endings": [], "bonding": "shortest distance across 2.89 Å (O–As, the film's atom first); contacts within 1.17 times their covalent radii and 0.7 Å of both atoms' shortest: Ba–As 1.4 per nm² at 3.57 Å", "structure": {"cell_A": [[5.901, 5.901, 0.0], [-5.901, 5.901, 0.0], [0.0, 0.0, 60.48]], "symbols": "As Mg Si As As Mg Si As As Mg Si As As Mg Si As As Mg Si As As Mg Si As As Mg Si As As Mg Si As As Mg Si As As Mg Si As As Mg Si As As Mg Si As As Mg Si As As Mg Si As As Mg Si As As Mg Si As As Mg Si As As Mg Si As O Ba O O Ba O O Ba O O Ba O O Ba O O Ba O O Ba O O Ba O O Ba O O Ba O O Ba O O Ba O O Ba O O Ba O O Ba O O Ba O O Ba O O Ba O O Ba O O Ba O O Ba O O Ba O O Ba O O Ba O O Ba O O Ba O O Ba O O Ba O O Ba O O Ba O", "substrate_atoms": 72, "positions_from_the_learned_potential_A": [[1.15, 3.68, 7.46], [-5.56, 5.65, 8.88], [2.47, 3.3, 9.16], [-4.2, 7.34, 10.32], [4.2, 4.5, 10.22], [-0.06, 2.93, 11.57], [-2.93, 5.9, 11.69], [-1.48, 7.18, 13.01], [1.45, 4.61, 12.95], [2.95, 2.95, 14.31], [0.0, 0.0, 14.31], [-1.26, 10.33, 15.64], [1.26, 1.48, 15.64], [-2.95, 5.9, 16.98], [0.0, 2.95, 16.98], [1.48, 4.21, 18.31], [-1.48, 7.59, 18.31], [0.0, 0.0, 19.64], [2.95, 2.95, 19.64], [-4.21, 7.38, 20.98], [4.21, 4.43, 20.98], [0.0, 2.95, 22.31], [-2.95, 5.9, 22.31], [-1.48, 7.16, 23.64], [1.48, 4.64, 23.64], [2.95, 2.95, 24.98], [0.0, 0.0, 24.98], [-1.29, 10.35, 26.34], [1.28, 1.47, 26.28], [-2.97, 5.97, 27.72], [0.0, 2.92, 27.58], [1.44, 4.19, 28.96], [-1.39, 7.59, 29.09], [5.56, 5.58, 30.41], [3.28, 3.41, 30.13], [3.59, 4.79, 31.82], [1.15, 9.58, 7.46], [0.34, 5.65, 8.88], [2.47, 9.2, 9.16], [1.7, 7.34, 10.32], [-1.7, 4.5, 10.22], [-0.06, 8.84, 11.57], [2.97, 5.9, 11.69], [4.43, 7.18, 13.01], [-4.45, 4.61, 12.95], [-2.95, 2.95, 14.31], [0.0, 5.9, 14.31], [-1.26, 4.43, 15.64], [1.26, 7.38, 15.64], [2.95, 5.9, 16.98], [0.0, 8.85, 16.98], [1.48, 10.11, 18.31], [-1.48, 1.69, 18.31], [0.0, 5.9, 19.64], [-2.95, 2.95, 19.64], [1.69, 7.38, 20.98], [-1.69, 4.43, 20.98], [0.0, 8.85, 22.31], [2.95, 5.9, 22.31], [4.43, 7.16, 23.64], [-4.43, 4.64, 23.64], [-2.95, 2.95, 24.98], [0.0, 5.9, 24.98], [-1.29, 4.45, 26.34], [1.27, 7.39, 26.28], [2.91, 5.95, 27.69], [0.0, 8.84, 27.61], [1.42, 10.13, 29.01], [-1.42, 1.7, 29.03], [-0.23, 5.55, 30.42], [-2.62, 3.41, 30.12], [-2.12, 4.63, 31.86], [-1.41, 2.66, 53.02], [0.94, 1.48, 52.26], [-2.59, 6.2, 51.52], [0.96, 1.48, 49.6], [-2.59, 6.2, 48.85], [0.95, 1.49, 48.12], [-1.41, 2.67, 46.17], [0.95, 1.49, 45.42], [-2.59, 6.21, 44.68], [0.95, 1.49, 42.73], [-2.59, 6.21, 41.98], [0.95, 1.49, 41.24], [-1.41, 2.67, 39.29], [0.95, 1.48, 38.52], [-2.59, 6.21, 37.81], [0.94, 1.48, 35.84], [-2.6, 6.18, 35.11], [0.95, 1.47, 34.35], [-2.59, 6.2, 53.02], [-0.24, 5.02, 52.26], [2.13, 3.84, 51.52], [-0.22, 5.02, 49.6], [2.13, 3.84, 48.85], [-0.23, 5.03, 48.12], [-2.59, 6.21, 46.17], [-0.23, 5.03, 45.42], [2.13, 3.85, 44.68], [-0.23, 5.03, 42.73], [2.13, 3.85, 41.98], [-0.23, 5.03, 41.24], [-2.59, 6.21, 39.29], [-0.23, 5.02, 38.54], [2.13, 3.84, 37.81], [-0.2, 5.02, 35.9], [2.15, 3.83, 35.09], [-0.21, 5.03, 34.41], [0.95, 7.38, 53.02], [3.3, 6.2, 52.26], [-0.23, 10.92, 51.52], [3.32, 6.2, 49.6], [-0.23, 10.92, 48.85], [3.31, 6.21, 48.12], [0.95, 7.39, 46.17], [3.32, 6.21, 45.42], [-0.23, 10.93, 44.68], [3.31, 6.21, 42.73], [-0.23, 10.93, 41.98], [3.31, 6.21, 41.24], [0.95, 7.39, 39.29], [3.32, 6.2, 38.54], [-0.23, 10.93, 37.81], [3.32, 6.23, 35.91], [-0.25, 10.91, 35.09], [3.3, 6.22, 34.42], [-0.23, 10.93, 53.02], [-3.78, 3.84, 52.26], [-1.41, 2.66, 51.52], [-3.76, 3.84, 49.6], [-1.41, 2.66, 48.85], [-3.77, 3.85, 48.12], [-0.23, 10.93, 46.17], [-3.77, 3.85, 45.42], [-1.41, 2.67, 44.68], [-3.77, 3.85, 42.73], [-1.41, 2.67, 41.98], [-3.77, 3.85, 41.24], [-0.23, 10.93, 39.29], [-3.77, 3.84, 38.54], [-1.41, 2.67, 37.81], [-3.8, 3.84, 35.92], [-1.41, 2.68, 35.08], [-3.8, 3.83, 34.43], [2.13, 3.84, 53.02], [-1.42, 8.56, 52.26], [0.95, 7.38, 51.52], [-1.4, 8.57, 49.6], [0.95, 7.38, 48.85], [-1.41, 8.57, 48.12], [2.13, 3.85, 46.17], [-1.41, 8.57, 45.42], [0.95, 7.39, 44.68], [-1.41, 8.57, 42.73], [0.95, 7.39, 41.98], [-1.41, 8.57, 41.24], [2.13, 3.85, 39.29], [-1.41, 8.56, 38.54], [0.95, 7.38, 37.81], [-1.41, 8.54, 35.91], [0.96, 7.37, 35.16], [-1.41, 8.52, 34.42]], "relaxed_positions_A": [[1.15, 3.68, 7.46], [-5.56, 5.65, 8.88], [2.47, 3.3, 9.16], [-4.2, 7.34, 10.32], [4.2, 4.5, 10.22], [-0.06, 2.93, 11.57], [-2.93, 5.9, 11.69], [-1.48, 7.18, 13.01], [1.45, 4.61, 12.95], [2.95, 2.95, 14.31], [0.0, 0.0, 14.31], [-1.26, 10.33, 15.64], [1.26, 1.48, 15.64], [-2.95, 5.9, 16.98], [0.0, 2.95, 16.98], [1.48, 4.21, 18.31], [-1.48, 7.59, 18.31], [0.0, 0.0, 19.64], [2.95, 2.95, 19.64], [-4.21, 7.38, 20.98], [4.21, 4.43, 20.98], [0.0, 2.95, 22.31], [-2.95, 5.9, 22.31], [-1.48, 7.16, 23.64], [1.48, 4.64, 23.64], [2.95, 2.95, 24.98], [0.0, 0.0, 24.98], [-1.29, 10.35, 26.35], [1.3, 1.46, 26.3], [-2.91, 5.98, 27.79], [0.0, 2.92, 27.59], [1.45, 4.2, 28.93], [-1.33, 7.59, 29.18], [5.68, 5.63, 30.51], [3.29, 3.45, 30.12], [3.55, 4.92, 31.75], [1.15, 9.58, 7.46], [0.34, 5.65, 8.88], [2.47, 9.2, 9.16], [1.7, 7.34, 10.32], [-1.7, 4.5, 10.22], [-0.06, 8.84, 11.57], [2.97, 5.9, 11.69], [4.43, 7.18, 13.01], [-4.45, 4.61, 12.95], [-2.95, 2.95, 14.31], [0.0, 5.9, 14.31], [-1.26, 4.43, 15.64], [1.26, 7.38, 15.64], [2.95, 5.9, 16.98], [0.0, 8.85, 16.98], [1.48, 10.11, 18.31], [-1.48, 1.69, 18.31], [0.0, 5.9, 19.64], [-2.95, 2.95, 19.64], [1.69, 7.38, 20.98], [-1.69, 4.43, 20.98], [0.0, 8.85, 22.31], [2.95, 5.9, 22.31], [4.43, 7.16, 23.64], [-4.43, 4.64, 23.64], [-2.95, 2.95, 24.98], [0.0, 5.9, 24.98], [-1.29, 4.45, 26.34], [1.28, 7.38, 26.3], [2.96, 5.98, 27.74], [0.0, 8.83, 27.63], [1.42, 10.15, 28.99], [-1.39, 1.73, 29.1], [-0.05, 5.54, 30.59], [-2.61, 3.47, 30.12], [-2.18, 4.8, 31.8], [-1.45, 2.68, 52.93], [0.91, 1.49, 52.17], [-2.63, 6.21, 51.44], [0.92, 1.5, 49.51], [-2.63, 6.22, 48.76], [0.92, 1.5, 48.03], [-1.44, 2.68, 46.08], [0.92, 1.5, 45.34], [-2.63, 6.22, 44.59], [0.92, 1.5, 42.64], [-2.62, 6.22, 41.9], [0.92, 1.5, 41.15], [-1.44, 2.68, 39.2], [0.91, 1.5, 38.45], [-2.63, 6.22, 37.72], [0.89, 1.5, 35.74], [-2.64, 6.23, 35.04], [0.9, 1.5, 34.25], [-2.63, 6.22, 52.93], [-0.27, 5.04, 52.17], [2.09, 3.85, 51.44], [-0.26, 5.04, 49.51], [2.09, 3.86, 48.76], [-0.26, 5.04, 48.03], [-2.63, 6.22, 46.08], [-0.26, 5.04, 45.34], [2.1, 3.86, 44.59], [-0.26, 5.04, 42.64], [2.1, 3.86, 41.9], [-0.26, 5.04, 41.15], [-2.63, 6.22, 39.2], [-0.26, 5.04, 38.46], [2.1, 3.86, 37.72], [-0.24, 5.05, 35.78], [2.1, 3.85, 35.03], [-0.27, 5.06, 34.29], [0.91, 7.4, 52.93], [3.27, 6.22, 52.17], [-0.27, 10.94, 51.44], [3.28, 6.22, 49.51], [-0.27, 10.94, 48.76], [3.28, 6.22, 48.03], [0.92, 7.4, 46.08], [3.28, 6.22, 45.34], [-0.26, 10.94, 44.59], [3.28, 6.22, 42.64], [-0.26, 10.94, 41.9], [3.28, 6.22, 41.15], [0.92, 7.4, 39.2], [3.28, 6.22, 38.46], [-0.26, 10.94, 37.72], [3.28, 6.24, 35.79], [-0.28, 10.94, 35.04], [3.26, 6.24, 34.31], [-0.27, 10.94, 52.93], [-3.81, 3.86, 52.17], [-1.45, 2.67, 51.44], [-3.8, 3.86, 49.51], [-1.45, 2.68, 48.76], [-3.81, 3.86, 48.03], [-0.26, 10.94, 46.08], [-3.8, 3.86, 45.34], [-1.45, 2.68, 44.59], [-3.81, 3.86, 42.64], [-1.44, 2.68, 41.9], [-3.81, 3.86, 41.15], [-0.26, 10.94, 39.2], [-3.8, 3.86, 38.46], [-1.44, 2.68, 37.72], [-3.82, 3.86, 35.79], [-1.45, 2.7, 35.0], [-3.82, 3.86, 34.3], [2.09, 3.86, 52.93], [-1.45, 8.58, 52.17], [0.91, 7.39, 51.44], [-1.44, 8.58, 49.51], [0.91, 7.4, 48.76], [-1.45, 8.58, 48.03], [2.1, 3.86, 46.08], [-1.44, 8.58, 45.34], [0.92, 7.4, 44.59], [-1.44, 8.58, 42.64], [0.92, 7.4, 41.9], [-1.45, 8.58, 41.15], [2.1, 3.86, 39.2], [-1.45, 8.58, 38.46], [0.92, 7.4, 37.72], [-1.45, 8.57, 35.79], [0.91, 7.41, 35.09], [-1.45, 8.57, 34.3]], "largest_force_eV_per_A": 0.05}, "notes_on_the_results": {"warnings": ["MgSiAs₂'s bare levels, and so the dipole, are those of its partly filled plane, and may be far from a real surface's. So may the line-up, where the crystals hardly bond."]}, "run_times": ["structure search with the learned potential PET-MAD and D3 (162 atoms): 356 s on 16 vCPUs (AMD EPYC).", "r²SCAN+rVV10 potentials and edges of a bulk crystal in our DFT code, 2 runs (3 to 8 atoms): 4 to 14 s each on 16 vCPUs (Intel Xeon).", "HSE06 band edges of a bulk crystal in our DFT code, 2 runs (3 to 8 atoms): 8 to 16 s each on 16 vCPUs (AMD EPYC).", "r²SCAN+rVV10 relaxation of a slab in our DFT code, 3 runs (72 to 162 atoms): 27 to 409 s each on 16 vCPUs (AMD EPYC).", "r²SCAN+rVV10 single point of a slab in our DFT code, 3 runs (72 to 162 atoms): 40 to 532 s each on 16 vCPUs (AMD EPYC, Intel Xeon)."]}